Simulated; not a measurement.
{"formula": "FrEuBi", "space_group": "P4/nmm", "property": "orbital make-up of the electronic states", "method": {"name": "r²SCAN+rVV10, with Löwdin's projections of the states", "program": "our DFT code", "known_error": "In our tests on 61 crystals, our DFT code and VASP agreed within 0.05 eV on a centre and 1 point on a share nine times in ten, but another choice of orbitals often changes a share by 10 to 60% of itself, and typically moves a centre by 0.1 eV, or by 0.3 for an early metal's d and 0.7 for a metal's p."}, "notes": ["Our DFT code projects the states on free atoms' orbitals, made orthogonal by Löwdin's method, and our own script averages over energy, so counts and shares are approximate.", "A shell's centre is the mean energy of the middle 80% of its filled states, over all its element's atoms, and its marks are the means around their 10% and 90% points. Its count includes its share of the bonds, so a formally empty shell has one too.", "Energies are from the valence-band top, and states are counted down to −12 eV, or −17 for Eu 5d, Bi 6s and Bi 6p. A shell may have gaps between its marks, so its centre is a mean and needn't be a level. Weight in a distant band can pull a mark far out, and the centre too.", "The shares of the highest filled and the lowest empty state are means over any states that are degenerate with them. Those within 0.3 eV can differ, since a flatter band nearby can outweigh that state.", "The d shell of Eu is wide enough to take in part of the neighbours' states, so its weight in the filled states can be too high.", "These states are calculated without spin–orbit coupling, which would split Bi 6p and Eu 4f, and could mix or swap the make-up of the band edges.", "The remaining notes are on the crystal's structure and ground state.", "Nearly all the compounds of Fr from which the hull is built are copies of like elements' compounds, so a missing competing phase is likelier than usual.", "r²SCAN can make the volume of a compound of divalent Eu 5% too small.", "r²SCAN puts europium's filled 4f states too high, so the real gap may be much wider than r²SCAN's.", "With spin–orbit coupling a gap in r²SCAN+rVV10 is usually too narrow, so it needn't be nearer the real one than the gap without.", "r²SCAN+rVV10 can choose the wrong magnetic order, or give one to a crystal that really has none."], "caution": "Some of these results are doubtful; see the notes after them.", "structure": {"origin_choice": 2, "cell": {"a": 5.657, "c": 9.032}, "sites": [["Fr", "2c", 0.25, 0.25, 0.3672], ["Eu", "2a", 0.75, 0.25, 0], ["Bi", "2c", 0.25, 0.25, 0.8064]], "relaxed_in": "r²SCAN+rVV10", "starting_structure": "a guess, made by putting other elements into another crystal's structure, with its cell estimated from like compounds, by learned potentials and a fit to DFT's volumes"}, "values": {"filled_shells": {"Eu 5d": {"electrons_per_atom": 1.3, "centre_eV": null, "lower_mark_eV": null, "upper_mark_eV": -1.2}, "Eu 4f": {"electrons_per_atom": 7.0, "centre_eV": -0.06, "lower_mark_eV": -0.1, "upper_mark_eV": 0.0}, "Bi 6s": {"electrons_per_atom": 1.7, "centre_eV": -10.32, "lower_mark_eV": -10.5, "upper_mark_eV": -9.5}, "Bi 6p": {"electrons_per_atom": 4.1, "centre_eV": -1.63, "lower_mark_eV": -2.5, "upper_mark_eV": -1.3}}, "shares_within_0.3_eV_of_the_valence_band_top_percent": {"Eu 4f": 98, "Bi 6p": 1, "Eu 5d": 1, "the rest": 1}, "shares_within_0.3_eV_of_the_conduction_band_bottom_percent": {"Eu 4f": 21, "Bi 6s": 16, "Eu 5d": 7, "Bi 6p": 4, "the rest": 53}, "shares_of_the_highest_filled_state_percent": {"Eu 4f": 98, "Bi 6p": 1, "Eu 5d": 1}, "shares_of_the_lowest_empty_state_percent": {"Eu 4f": 44, "Bi 6s": 13, "Eu 5d": 1, "the rest": 41}}, "ground_state": {"method": "r²SCAN+rVV10", "program": "our DFT code", "energy_above_hull_meV_per_atom": 0, "magnetic_order": "antiferromagnetic", "kind_of_order_is_decided_in_this_method": false}, "notes_on_the_results": {"notes": ["Part of Eu 5d lies far down, among the s bands, which pull its lower mark down to −10.0 eV, and can pull its centre too, which comes out at −2.62 eV, so neither is given as a value.", "The rest of the states lies in shells that aren't named, such as most elements' outer s, or in no orbital, as between the atoms. At the conduction-band bottom it is so large that the named shells are a poor description. Most metals' empty p shells aren't projected on, so their neighbours' counts and shares take in part of that weight.", "The remaining notes are on the crystal's structure and ground state.", "The magnetic order is undecided, since the lowest states are too close to rank with confidence.", "In its magnetic order, a distortion strains the crystal by up to 0.3%, which is averaged out in the structure that is given."]}, "run_times": {"this_property": ["Our DFT code, r²SCAN+rVV10 single point with density of states (12 atoms, 4×4×4 k-mesh, 294-point k-mesh for the density of states, spin-polarised): 80 s on 16 vCPUs (AMD EPYC)."]}}